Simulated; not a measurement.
{"formula": "Zr3Se4", "space_group": "P6_3/m", "property": "Bader charges", "method": {"name": "r²SCAN+rVV10, with Bader's analysis of the density", "program": "our DFT code", "known_error": "In our tests on over 100 crystals, our DFT code's and VASP's mean charges of an element differed by 0.01 e in the median, and by about 0.3 e at most, in perchlorates, where our DFT code's match a calculation with all the electrons."}, "notes": ["Sites are numbered by element in the order of the structure's list, and are given only where an element's atoms differ by 0.05 e or more.", "A Bader charge is not an oxidation state: in a salt it's usually smaller, and in an alloy it also counts how the atoms share the space.", "Our own script averages the atoms' charges, and gives any maximum of the density on a bond between two like atoms of a non-metal or metalloid to those atoms.", "Electrons between the atoms, as in an electride, count as an atom's unless the density has a maximum there."], "caution": "The crystal's structure or ground state is in some doubt; see the notes after the results.", "values": {"mean_charges_e": {"Zr": 1.65, "Se": -1.24}, "charges_of_unlike_sites_e": {"Se1": -1.39, "Se2": -1.19}, "mean_basin_volumes_Å3": {"Zr": 14.6, "Se": 30.0}}, "structure": {"cell": {"a": 10.417, "c": 3.741}, "sites": [["Zr", "6h", 0.4874, 0.1305, 0.25], ["Se", "2c", "1/3", "2/3", 0.25], ["Se", "6h", 0.351, 0.2995, 0.25]], "relaxed_in": "r²SCAN+rVV10", "starting_structure": "a guess, made by putting other elements into another crystal's structure, and relaxing or resizing it with learned potentials"}, "ground_state": {"method": "r²SCAN+rVV10", "program": "our DFT code", "energy_above_hull_meV_per_atom": 41, "magnetic_order": "none"}, "notes_on_the_results": {"notes": ["The basins leave out 7% of the cell, where the density is under 0.001 electrons per bohr³.", "The remaining notes are on the crystal's structure and ground state.", "Learned potentials relaxed some other structures of this formula and put them higher, and DFT didn't calculate them, so one may still be lower."]}, "run_times": {"this_property": ["Our DFT code, r²SCAN+rVV10 single point with Bader charges (14 atoms, 325 k-points): 18 s on 16 vCPUs (AMD EPYC)."]}}